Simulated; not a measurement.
{"series": "Thermal ALD on β-Mo₂N(001) with NH3", "what_changes": "the metal's precursor", "about": "These values are gathered from the members' own records, and the series may have further members that aren't given here. A pair of members is compared in the methods that have both. The methods disagree on it if two put it in opposite orders, each by more than any stated margin, and it's otherwise too close to tell if one is within that margin. Signs are counted likewise. A percentage is null where the mean size is within the margin. Agreement between methods doesn't show that they're right.", "quantities": [{"quantity": "the lowest temperature at which the precursor by itself goes on depositing its metal, or a carbide, nitride, oxide or phosphide of it, in K", "methods_and_checks": ["Our own mean-field simulations of thermal ALD on one face of the film, every 25 °C from 50 to 650 °C, with rate constants from plane-wave DFT: rev-vdW-DF2's structures and vibrations, and each functional's single points. Doses are 10 Pa of the precursor for 2 s and 100 Pa of each co-reactant for 10 s. optB88-vdW is close kin to rev-vdW-DF2, and RPBE has no dispersion, which can give a molecule a false barrier to landing. The model has only the film's own surface and buries free carbon only where a quantity says so, so it can miss the decomposition that ends a real window. It assumes that by-products never return, so that an uphill cycle can run, that a dose of Si or B limits itself, and that just one layer of a compound film can react in a cycle, and mixes freely. It also assumes that H and a co-reactant's own species don't crowd the precursor's, though in DFT's layers they do. Many windows rest on that, so a note gives rev-vdW-DF2's value with shared crowding where it differs. Each cycle has its own list of steps, whose choice can change a carbon-bearing precursor's growth hundreds of times, and decide whether there is any. A full layer can jam, since a step's products need their whole size in it, which can give a false lack of growth. Growth can be very sensitive to those sizes: making one residue 7% smaller cut one cycle's a hundredfold, and giving fragments that differ only in H their own sizes, in place of one, moved some onsets by over 200 K, in several functionals alike. Growth counts as the film's where it's near its composition, the precursor doesn't go on depositing with its residues, and no one foreign solid stays favoured, with over one atom a nm² of its foreign elements on the face, through all the doses (in unlimited growth, the precursor's) of the last cycle, or of most of the last ones where they swing. One usually is after some dose, so a real film may be impure. Growth doesn't count as self-limited where a longer dose of the precursor, or of a co-reactant with Al or Zn, was found to raise the deposit steeply, to several layers. All four functionals put every checked deposition from a halide, a carbonyl or RuO4 too far uphill, by about half of its enthalpy's mean size, so a lack of growth, or etching, may be false even where they agree. This model missed our pass mark against published processes (70% of each outcome right, and temperatures within 50 K, better than guessing their median and 75% in order). So did an earlier version, whose cases guided its changes. It ran at its own doses, on flat faces, and is fitted to no case, but wasn't built blind to any. Growth counted, self-limited or not, at any temperature that the paper tried, unless one foreign solid stayed favoured. The figures are rev-vdW-DF2's. Its new cases are too few for a pass. Of 6 processes that grew the metal, it grew it in 3, but all of those are just old cases with one more dose. In 6 that grew an oxide or a nitride, it grew no metal, but nothing else either. For 7 precursors, its temperatures of decomposition were a mean 219 K from the published ones (42% of the absolute temperature; +162 K with its sign), or 120 K (23%; +40 K) if their carbon can become graphite, against 85 K for guessing their median. Many of the published ones are only upper bounds, and one is disputed. On the old cases, which are no test of the changes, it grew the metal in 19 of the 24 that did (RPBE in 4, and rev-vdW-DF2 in 2 if every adsorbate crowds every other), and wrongly in 3 of the 11 that didn't. It was off by 78 K (16%; +58 K) in 18 lowest reported temperatures of growth, against 47 K for guessing, and by 267 K (50%; +255 K) in 8 of decomposition, or 126 K (24%; +37 K) with graphite, against 86 K. Temperatures outside 50 to 650 °C count as those ends, and without graphite 9 of the 15 precursors didn't decompose below 650 °C. Most of the processes that grew the metal burn the ligands of Ru, Rh or Ir, and none confirms the model's growth from a chloride, or of a silicide or an aluminide. The model also missed our pass mark on published processes for Co, Cu, Ni, Pt, W and four nitrides, with no silicide or aluminide among them. They were listed beforehand, but the model was then changed after runs on closely related cycles, and a few weren't calculated. In rev-vdW-DF2 it grew the metal in 13 of 15 that did (7 if every adsorbate crowds every other, and 4 in RPBE), though two of those were only a Cu precursor's own decomposition. The count stayed at 13 until more of nitrogen's steps were added, which made it 14, but that came after these results had been seen, so the gain is no test. It grew the metal in just 2 of 12 more that had been set aside as poorer tests. It grew a conducting nitride in 2 of 10 that did, and only from 450 °C. Of 28 that gave an oxide, another nitride or nothing, it wrongly grew the conductor in 11 (4 with that crowding), and nothing in 14. With O₂ or O₃ as the only co-reactant, all 12 processes of Co, Cu, Ni and W really gave oxides, but it gave the metal in 7. It was off by a mean 122 K (23% of the absolute temperature; +89 K with its sign) in 11 lowest reported temperatures of growth, most of all on the nitrides, against 79 K for guessing their median. In 11 temperatures of decomposition, many only bounds and none on Cu or Ni, it was off by 264 K (51%; +264 K), or 135 K (26%; +84 K) with graphite, against 66 K. Those figures count as 650 °C the 2 that didn't grow below that, and the 7 that didn't decompose (1 with graphite)."], "members": [{"member": "Mo((CH3)3CN)2(N(CH3)2)2", "note": "No temperature can be given in rev-vdW-DF2, r²SCAN+rVV10, optB88-vdW and RPBE. On a nitride the model has only some of the states through which a real cycle may run, and the metal has to lose its halogens and organic ligands before it joins the film. That can decide the outcome, so a lack of growth may be false. The precursor's carbon has no sink in the model's main runs, so any that stays shuts the face, and limits the growth by assumption. A lack of deposition by the precursor alone, or a window's upper end, is therefore no sign that it's stable. In the other limit, if its carbon can also become graphite with no barrier, which may be too easy, the precursor alone first goes on depositing at 425 °C in rev-vdW-DF2. Only bare C atoms and chains become graphite, so any other fragments can jam the face, and delay that by over 100 K. Near or below the simulated amounts of C* and N*, DFT's layers rebuild the face or react, so their saturation is unsure, and a real face may go on reacting."}, {"member": "Mo(C6H6)2", "note": "No temperature can be given in rev-vdW-DF2, r²SCAN+rVV10, optB88-vdW and RPBE. On a nitride the model has only some of the states through which a real cycle may run, and the metal has to lose its halogens and organic ligands before it joins the film. That can decide the outcome, so a lack of growth may be false. The precursor's carbon has no sink in the model's main runs, so any that stays shuts the face, and limits the growth by assumption. A lack of deposition by the precursor alone, or a window's upper end, is therefore no sign that it's stable. In the other limit, if its carbon can also become graphite with no barrier, which may be too easy, the precursor alone first goes on depositing at 350 °C in rev-vdW-DF2. Only bare C atoms and chains become graphite, so any other fragments can jam the face, and delay that by over 100 K. Near or below the simulated amounts of C*, DFT's layers rebuild the face or react, so their saturation is unsure, and a real face may go on reacting."}, {"member": "Mo(CO)6", "note": "With shared crowding, 473 K. On a nitride the model has only some of the states through which a real cycle may run, and the metal has to lose its halogens and organic ligands before it joins the film. That can decide the outcome, so a lack of growth may be false. Any metal from the precursor by itself grows at this compound face's rates, though it would soon cover the face, so such growth may be false. The precursor's carbon has no sink in the model's main runs, so any that stays shuts the face, and limits the growth by assumption. A lack of deposition by the precursor alone, or a window's upper end, is therefore no sign that it's stable. In the other limit, if its carbon can also become graphite with no barrier, which may be too easy, the precursor alone first goes on depositing at 225 °C in rev-vdW-DF2. Only bare C atoms and chains become graphite, so any other fragments can jam the face, and delay that by over 100 K.", "rev-vdW-DF2": 523.0, "r²SCAN+rVV10": 523.0, "optB88-vdW": 448.0, "RPBE": 423.0}, {"member": "Mo(N(CH3)2)4", "note": "No temperature can be given in rev-vdW-DF2, r²SCAN+rVV10, optB88-vdW and RPBE. With shared crowding, 448 K. On a nitride the model has only some of the states through which a real cycle may run, and the metal has to lose its halogens and organic ligands before it joins the film. That can decide the outcome, so a lack of growth may be false. The precursor's carbon has no sink in the model's main runs, so any that stays shuts the face, and limits the growth by assumption. A lack of deposition by the precursor alone, or a window's upper end, is therefore no sign that it's stable. In the other limit, if its carbon can also become graphite with no barrier, which may be too easy, the precursor alone first goes on depositing at 300 °C in rev-vdW-DF2. Only bare C atoms and chains become graphite, so any other fragments can jam the face, and delay that by over 100 K. Near or below the simulated amounts of C* and N*, DFT's layers rebuild the face or react, so their saturation is unsure, and a real face may go on reacting."}, {"member": "Mo(PF3)6", "note": "None up to 923 K in rev-vdW-DF2, r²SCAN+rVV10, optB88-vdW and RPBE. On a nitride the model has only some of the states through which a real cycle may run, and the metal has to lose its halogens and organic ligands before it joins the film. That can decide the outcome, so a lack of growth may be false."}, {"member": "MoBr4", "note": "None up to 923 K in RPBE. On a nitride the model has only some of the states through which a real cycle may run, and the metal has to lose its halogens and organic ligands before it joins the film. That can decide the outcome, so a lack of growth may be false. Any metal from the precursor by itself grows at this compound face's rates, though it would soon cover the face, so such growth may be false.", "rev-vdW-DF2": 623.0, "r²SCAN+rVV10": 748.0, "optB88-vdW": 648.0}, {"member": "MoCl4", "note": "None up to 923 K in rev-vdW-DF2, r²SCAN+rVV10, optB88-vdW and RPBE. On a nitride the model has only some of the states through which a real cycle may run, and the metal has to lose its halogens and organic ligands before it joins the film. That can decide the outcome, so a lack of growth may be false."}, {"member": "MoCl5", "note": "None up to 923 K in rev-vdW-DF2, r²SCAN+rVV10, optB88-vdW and RPBE. On a nitride the model has only some of the states through which a real cycle may run, and the metal has to lose its halogens and organic ligands before it joins the film. That can decide the outcome, so a lack of growth may be false."}, {"member": "MoF5", "note": "None up to 923 K in r²SCAN+rVV10, optB88-vdW and RPBE. On a nitride the model has only some of the states through which a real cycle may run, and the metal has to lose its halogens and organic ligands before it joins the film. That can decide the outcome, so a lack of growth may be false. Any metal from the precursor by itself grows at this compound face's rates, though it would soon cover the face, so such growth may be false. MoF4 leaves as fast as its vapour pressure in the model allows at 225 to 300 °C in r²SCAN+rVV10; 200 to 250 °C in optB88-vdW. That rate is an upper bound, and the pressure can be several powers of ten off, so any etching, onset or end of growth there is unsure.", "rev-vdW-DF2": 873.0}, {"member": "MoF6", "note": "None up to 923 K in rev-vdW-DF2, r²SCAN+rVV10, optB88-vdW and RPBE. On a nitride the model has only some of the states through which a real cycle may run, and the metal has to lose its halogens and organic ligands before it joins the film. That can decide the outcome, so a lack of growth may be false."}, {"member": "MoH2Cp2", "note": "No temperature can be given in rev-vdW-DF2, r²SCAN+rVV10, optB88-vdW and RPBE. On a nitride the model has only some of the states through which a real cycle may run, and the metal has to lose its halogens and organic ligands before it joins the film. That can decide the outcome, so a lack of growth may be false. As the precursor lands, a ligand already lets go of much of its hold on the metal, so its binding includes that, and its first barriers aren't those of the whole molecule. Whether a search finds such a form is partly chance, and can make similar precursors' binding differ by over 2 eV. The precursor's carbon has no sink in the model's main runs, so any that stays shuts the face, and limits the growth by assumption. A lack of deposition by the precursor alone, or a window's upper end, is therefore no sign that it's stable. In the other limit, if its carbon can also become graphite with no barrier, which may be too easy, the precursor alone first goes on depositing at 300 °C in rev-vdW-DF2. Only bare C atoms and chains become graphite, so any other fragments can jam the face, and delay that by over 100 K. Near or below the simulated amounts of C*, DFT's layers rebuild the face or react, so their saturation is unsure, and a real face may go on reacting."}, {"member": "MoI4", "note": "On a nitride the model has only some of the states through which a real cycle may run, and the metal has to lose its halogens and organic ligands before it joins the film. That can decide the outcome, so a lack of growth may be false. Any metal from the precursor by itself grows at this compound face's rates, though it would soon cover the face, so such growth may be false. MoI3 leaves as fast as its vapour pressure in the model allows at 400 to 450 °C in rev-vdW-DF2; 425 to 550 °C in r²SCAN+rVV10; 425 to 475 °C in optB88-vdW. That rate is an upper bound, and the pressure can be several powers of ten off, so any etching, onset or end of growth there is unsure. In rev-vdW-DF2 MoI4's dose is over 10,000 times its vapour pressure at 50 to 75 °C, so it would probably just condense there. The model doesn't let it, so any growth there may be false.", "rev-vdW-DF2": 573.0, "r²SCAN+rVV10": 673.0, "optB88-vdW": 598.0, "RPBE": 598.0}, {"member": "MoO2Br2", "note": "None up to 923 K in rev-vdW-DF2, r²SCAN+rVV10, optB88-vdW and RPBE. With shared crowding, 698 K. On a nitride the model has only some of the states through which a real cycle may run, and the metal has to lose its halogens and organic ligands before it joins the film. That can decide the outcome, so a lack of growth may be false. MoO2Br or MoOBr2 leaves as fast as its vapour pressure in the model allows at 475 °C in rev-vdW-DF2; 375 and 500 to 550 °C in r²SCAN+rVV10; 500 to 525 °C in optB88-vdW. That rate is an upper bound, and the pressure can be several powers of ten off, so any etching, onset or end of growth there is unsure."}, {"member": "MoO2Cl2", "note": "None up to 923 K in rev-vdW-DF2, r²SCAN+rVV10, optB88-vdW and RPBE. On a nitride the model has only some of the states through which a real cycle may run, and the metal has to lose its halogens and organic ligands before it joins the film. That can decide the outcome, so a lack of growth may be false. MoO2Cl or MoOCl2 leaves as fast as its vapour pressure in the model allows at 450 °C in rev-vdW-DF2; 350 and 500 to 525 °C in r²SCAN+rVV10; 350 and 475 to 525 °C in optB88-vdW. That rate is an upper bound, and the pressure can be several powers of ten off, so any etching, onset or end of growth there is unsure."}, {"member": "MoOCl4", "note": "None up to 923 K in rev-vdW-DF2, r²SCAN+rVV10, optB88-vdW and RPBE. On a nitride the model has only some of the states through which a real cycle may run, and the metal has to lose its halogens and organic ligands before it joins the film. That can decide the outcome, so a lack of growth may be false."}], "agreement": {"margin": 25.0, "all methods but RPBE": {"on_each_member's_sign": {"agree": 3, "disagree": 0}, "on_each_pair's_order": {"agree": 3, "disagree": 0}}, "all methods": {"on_each_member's_sign": {"agree": 3, "disagree": 0}, "on_each_pair's_order": {"agree": 3, "disagree": 0}}, "r²SCAN+rVV10 against rev-vdW-DF2": {"on_each_member's_sign": {"agree": 3, "disagree": 0}, "on_each_pair's_order": {"agree": 3, "disagree": 0}, "mean_difference": 75.0, "mean_absolute_difference_as_percent_of_the_mean_size": 13.1, "mean_absolute_difference_in_changes_between_members_as_percent_of_their_mean_size": 125.0}, "optB88-vdW against rev-vdW-DF2": {"on_each_member's_sign": {"agree": 3, "disagree": 0}, "on_each_pair's_order": {"agree": 3, "disagree": 0}, "mean_difference": -8.33, "mean_absolute_difference_as_percent_of_the_mean_size": 7.3, "mean_absolute_difference_in_changes_between_members_as_percent_of_their_mean_size": 100.0}, "RPBE against rev-vdW-DF2": {"on_each_member's_sign": {"agree": 2, "disagree": 0}, "on_each_pair's_order": {"agree": 1, "disagree": 0}, "mean_difference": -37.5, "mean_absolute_difference_as_percent_of_the_mean_size": 11.4, "mean_absolute_difference_in_changes_between_members_as_percent_of_their_mean_size": 250.0}}}, {"quantity": "the lowest temperature at which one dose of the precursor by itself leaves a C atom a nm² in broken ligands, in K", "methods_and_checks": ["Our own mean-field simulations of thermal ALD on one face of the film, every 25 °C from 50 to 650 °C, with rate constants from plane-wave DFT: rev-vdW-DF2's structures and vibrations, and each functional's single points. Doses are 10 Pa of the precursor for 2 s and 100 Pa of each co-reactant for 10 s. optB88-vdW is close kin to rev-vdW-DF2, and RPBE has no dispersion, which can give a molecule a false barrier to landing. The model has only the film's own surface and buries free carbon only where a quantity says so, so it can miss the decomposition that ends a real window. It assumes that by-products never return, so that an uphill cycle can run, that a dose of Si or B limits itself, and that just one layer of a compound film can react in a cycle, and mixes freely. It also assumes that H and a co-reactant's own species don't crowd the precursor's, though in DFT's layers they do. Many windows rest on that, so a note gives rev-vdW-DF2's value with shared crowding where it differs. Each cycle has its own list of steps, whose choice can change a carbon-bearing precursor's growth hundreds of times, and decide whether there is any. A full layer can jam, since a step's products need their whole size in it, which can give a false lack of growth. Growth can be very sensitive to those sizes: making one residue 7% smaller cut one cycle's a hundredfold, and giving fragments that differ only in H their own sizes, in place of one, moved some onsets by over 200 K, in several functionals alike. Growth counts as the film's where it's near its composition, the precursor doesn't go on depositing with its residues, and no one foreign solid stays favoured, with over one atom a nm² of its foreign elements on the face, through all the doses (in unlimited growth, the precursor's) of the last cycle, or of most of the last ones where they swing. One usually is after some dose, so a real film may be impure. Growth doesn't count as self-limited where a longer dose of the precursor, or of a co-reactant with Al or Zn, was found to raise the deposit steeply, to several layers. All four functionals put every checked deposition from a halide, a carbonyl or RuO4 too far uphill, by about half of its enthalpy's mean size, so a lack of growth, or etching, may be false even where they agree. This model missed our pass mark against published processes (70% of each outcome right, and temperatures within 50 K, better than guessing their median and 75% in order). So did an earlier version, whose cases guided its changes. It ran at its own doses, on flat faces, and is fitted to no case, but wasn't built blind to any. Growth counted, self-limited or not, at any temperature that the paper tried, unless one foreign solid stayed favoured. The figures are rev-vdW-DF2's. Its new cases are too few for a pass. Of 6 processes that grew the metal, it grew it in 3, but all of those are just old cases with one more dose. In 6 that grew an oxide or a nitride, it grew no metal, but nothing else either. For 7 precursors, its temperatures of decomposition were a mean 219 K from the published ones (42% of the absolute temperature; +162 K with its sign), or 120 K (23%; +40 K) if their carbon can become graphite, against 85 K for guessing their median. Many of the published ones are only upper bounds, and one is disputed. On the old cases, which are no test of the changes, it grew the metal in 19 of the 24 that did (RPBE in 4, and rev-vdW-DF2 in 2 if every adsorbate crowds every other), and wrongly in 3 of the 11 that didn't. It was off by 78 K (16%; +58 K) in 18 lowest reported temperatures of growth, against 47 K for guessing, and by 267 K (50%; +255 K) in 8 of decomposition, or 126 K (24%; +37 K) with graphite, against 86 K. Temperatures outside 50 to 650 °C count as those ends, and without graphite 9 of the 15 precursors didn't decompose below 650 °C. Most of the processes that grew the metal burn the ligands of Ru, Rh or Ir, and none confirms the model's growth from a chloride, or of a silicide or an aluminide. The model also missed our pass mark on published processes for Co, Cu, Ni, Pt, W and four nitrides, with no silicide or aluminide among them. They were listed beforehand, but the model was then changed after runs on closely related cycles, and a few weren't calculated. In rev-vdW-DF2 it grew the metal in 13 of 15 that did (7 if every adsorbate crowds every other, and 4 in RPBE), though two of those were only a Cu precursor's own decomposition. The count stayed at 13 until more of nitrogen's steps were added, which made it 14, but that came after these results had been seen, so the gain is no test. It grew the metal in just 2 of 12 more that had been set aside as poorer tests. It grew a conducting nitride in 2 of 10 that did, and only from 450 °C. Of 28 that gave an oxide, another nitride or nothing, it wrongly grew the conductor in 11 (4 with that crowding), and nothing in 14. With O₂ or O₃ as the only co-reactant, all 12 processes of Co, Cu, Ni and W really gave oxides, but it gave the metal in 7. It was off by a mean 122 K (23% of the absolute temperature; +89 K with its sign) in 11 lowest reported temperatures of growth, most of all on the nitrides, against 79 K for guessing their median. In 11 temperatures of decomposition, many only bounds and none on Cu or Ni, it was off by 264 K (51%; +264 K), or 135 K (26%; +84 K) with graphite, against 66 K. Those figures count as 650 °C the 2 that didn't grow below that, and the 7 that didn't decompose (1 with graphite)."], "members": [{"member": "Mo((CH3)3CN)2(N(CH3)2)2", "note": "None up to 923 K in RPBE. Perhaps lower in rev-vdW-DF2, r²SCAN+rVV10 and optB88-vdW. On a nitride the model has only some of the states through which a real cycle may run, and the metal has to lose its halogens and organic ligands before it joins the film. That can decide the outcome, so a lack of growth may be false. The precursor's carbon has no sink in the model's main runs, so any that stays shuts the face, and limits the growth by assumption. A lack of deposition by the precursor alone, or a window's upper end, is therefore no sign that it's stable. In the other limit, if its carbon can also become graphite with no barrier, which may be too easy, the precursor alone first goes on depositing at 425 °C in rev-vdW-DF2. Only bare C atoms and chains become graphite, so any other fragments can jam the face, and delay that by over 100 K. Near or below the simulated amounts of C* and N*, DFT's layers rebuild the face or react, so their saturation is unsure, and a real face may go on reacting.", "rev-vdW-DF2": 323.0, "r²SCAN+rVV10": 323.0, "optB88-vdW": 323.0}, {"member": "Mo(C6H6)2", "note": "None up to 923 K in RPBE. Perhaps lower in rev-vdW-DF2, r²SCAN+rVV10 and optB88-vdW. On a nitride the model has only some of the states through which a real cycle may run, and the metal has to lose its halogens and organic ligands before it joins the film. That can decide the outcome, so a lack of growth may be false. The precursor's carbon has no sink in the model's main runs, so any that stays shuts the face, and limits the growth by assumption. A lack of deposition by the precursor alone, or a window's upper end, is therefore no sign that it's stable. In the other limit, if its carbon can also become graphite with no barrier, which may be too easy, the precursor alone first goes on depositing at 350 °C in rev-vdW-DF2. Only bare C atoms and chains become graphite, so any other fragments can jam the face, and delay that by over 100 K. Near or below the simulated amounts of C*, DFT's layers rebuild the face or react, so their saturation is unsure, and a real face may go on reacting.", "rev-vdW-DF2": 323.0, "r²SCAN+rVV10": 323.0, "optB88-vdW": 323.0}, {"member": "Mo(CO)6", "note": "With shared crowding, 748 K. On a nitride the model has only some of the states through which a real cycle may run, and the metal has to lose its halogens and organic ligands before it joins the film. That can decide the outcome, so a lack of growth may be false. Any metal from the precursor by itself grows at this compound face's rates, though it would soon cover the face, so such growth may be false. The precursor's carbon has no sink in the model's main runs, so any that stays shuts the face, and limits the growth by assumption. A lack of deposition by the precursor alone, or a window's upper end, is therefore no sign that it's stable. In the other limit, if its carbon can also become graphite with no barrier, which may be too easy, the precursor alone first goes on depositing at 225 °C in rev-vdW-DF2. Only bare C atoms and chains become graphite, so any other fragments can jam the face, and delay that by over 100 K.", "rev-vdW-DF2": 498.0, "r²SCAN+rVV10": 523.0, "optB88-vdW": 448.0, "RPBE": 548.0}, {"member": "Mo(N(CH3)2)4", "note": "Perhaps lower in rev-vdW-DF2, r²SCAN+rVV10, optB88-vdW and RPBE. On a nitride the model has only some of the states through which a real cycle may run, and the metal has to lose its halogens and organic ligands before it joins the film. That can decide the outcome, so a lack of growth may be false. The precursor's carbon has no sink in the model's main runs, so any that stays shuts the face, and limits the growth by assumption. A lack of deposition by the precursor alone, or a window's upper end, is therefore no sign that it's stable. In the other limit, if its carbon can also become graphite with no barrier, which may be too easy, the precursor alone first goes on depositing at 300 °C in rev-vdW-DF2. Only bare C atoms and chains become graphite, so any other fragments can jam the face, and delay that by over 100 K. Near or below the simulated amounts of C* and N*, DFT's layers rebuild the face or react, so their saturation is unsure, and a real face may go on reacting.", "rev-vdW-DF2": 323.0, "r²SCAN+rVV10": 323.0, "optB88-vdW": 323.0, "RPBE": 323.0}, {"member": "MoH2Cp2", "note": "Perhaps lower in rev-vdW-DF2, r²SCAN+rVV10, optB88-vdW and RPBE. On a nitride the model has only some of the states through which a real cycle may run, and the metal has to lose its halogens and organic ligands before it joins the film. That can decide the outcome, so a lack of growth may be false. As the precursor lands, a ligand already lets go of much of its hold on the metal, so its binding includes that, and its first barriers aren't those of the whole molecule. Whether a search finds such a form is partly chance, and can make similar precursors' binding differ by over 2 eV. The precursor's carbon has no sink in the model's main runs, so any that stays shuts the face, and limits the growth by assumption. A lack of deposition by the precursor alone, or a window's upper end, is therefore no sign that it's stable. In the other limit, if its carbon can also become graphite with no barrier, which may be too easy, the precursor alone first goes on depositing at 300 °C in rev-vdW-DF2. Only bare C atoms and chains become graphite, so any other fragments can jam the face, and delay that by over 100 K. Near or below the simulated amounts of C*, DFT's layers rebuild the face or react, so their saturation is unsure, and a real face may go on reacting.", "rev-vdW-DF2": 323.0, "r²SCAN+rVV10": 323.0, "optB88-vdW": 323.0, "RPBE": 323.0}], "agreement": {"margin": 25.0, "all methods but RPBE": {"on_each_member's_sign": {"agree": 5, "disagree": 0}, "on_each_pair's_order": {"agree": 4, "disagree": 0, "too_close_to_tell": 6}}, "all methods": {"on_each_member's_sign": {"agree": 5, "disagree": 0}, "on_each_pair's_order": {"agree": 4, "disagree": 0, "too_close_to_tell": 6}}, "r²SCAN+rVV10 against rev-vdW-DF2": {"on_each_member's_sign": {"agree": 5, "disagree": 0}, "on_each_pair's_order": {"agree": 4, "disagree": 0, "too_close_to_tell": 6}, "mean_difference": 5.0, "mean_absolute_difference_as_percent_of_the_mean_size": 1.4, "mean_absolute_difference_in_changes_between_members_as_percent_of_their_mean_size": 14.3}, "optB88-vdW against rev-vdW-DF2": {"on_each_member's_sign": {"agree": 5, "disagree": 0}, "on_each_pair's_order": {"agree": 4, "disagree": 0, "too_close_to_tell": 6}, "mean_difference": -10.0, "mean_absolute_difference_as_percent_of_the_mean_size": 2.8, "mean_absolute_difference_in_changes_between_members_as_percent_of_their_mean_size": 28.6}, "RPBE against rev-vdW-DF2": {"on_each_member's_sign": {"agree": 3, "disagree": 0}, "on_each_pair's_order": {"agree": 2, "disagree": 0, "too_close_to_tell": 1}, "mean_difference": 16.7, "mean_absolute_difference_as_percent_of_the_mean_size": 4.4, "mean_absolute_difference_in_changes_between_members_as_percent_of_their_mean_size": 28.6}}}, {"quantity": "the lowest temperature at which the precursor by itself goes on depositing if its carbon can also become graphite with no barrier, in K", "methods_and_checks": ["Our own mean-field simulations of thermal ALD on one face of the film, every 25 °C from 50 to 650 °C, with rate constants from plane-wave DFT: rev-vdW-DF2's structures and vibrations, and each functional's single points. Doses are 10 Pa of the precursor for 2 s and 100 Pa of each co-reactant for 10 s. optB88-vdW is close kin to rev-vdW-DF2, and RPBE has no dispersion, which can give a molecule a false barrier to landing. The model has only the film's own surface and buries free carbon only where a quantity says so, so it can miss the decomposition that ends a real window. It assumes that by-products never return, so that an uphill cycle can run, that a dose of Si or B limits itself, and that just one layer of a compound film can react in a cycle, and mixes freely. It also assumes that H and a co-reactant's own species don't crowd the precursor's, though in DFT's layers they do. Many windows rest on that, so a note gives rev-vdW-DF2's value with shared crowding where it differs. Each cycle has its own list of steps, whose choice can change a carbon-bearing precursor's growth hundreds of times, and decide whether there is any. A full layer can jam, since a step's products need their whole size in it, which can give a false lack of growth. Growth can be very sensitive to those sizes: making one residue 7% smaller cut one cycle's a hundredfold, and giving fragments that differ only in H their own sizes, in place of one, moved some onsets by over 200 K, in several functionals alike. Growth counts as the film's where it's near its composition, the precursor doesn't go on depositing with its residues, and no one foreign solid stays favoured, with over one atom a nm² of its foreign elements on the face, through all the doses (in unlimited growth, the precursor's) of the last cycle, or of most of the last ones where they swing. One usually is after some dose, so a real film may be impure. Growth doesn't count as self-limited where a longer dose of the precursor, or of a co-reactant with Al or Zn, was found to raise the deposit steeply, to several layers. All four functionals put every checked deposition from a halide, a carbonyl or RuO4 too far uphill, by about half of its enthalpy's mean size, so a lack of growth, or etching, may be false even where they agree. This model missed our pass mark against published processes (70% of each outcome right, and temperatures within 50 K, better than guessing their median and 75% in order). So did an earlier version, whose cases guided its changes. It ran at its own doses, on flat faces, and is fitted to no case, but wasn't built blind to any. Growth counted, self-limited or not, at any temperature that the paper tried, unless one foreign solid stayed favoured. The figures are rev-vdW-DF2's. Its new cases are too few for a pass. Of 6 processes that grew the metal, it grew it in 3, but all of those are just old cases with one more dose. In 6 that grew an oxide or a nitride, it grew no metal, but nothing else either. For 7 precursors, its temperatures of decomposition were a mean 219 K from the published ones (42% of the absolute temperature; +162 K with its sign), or 120 K (23%; +40 K) if their carbon can become graphite, against 85 K for guessing their median. Many of the published ones are only upper bounds, and one is disputed. On the old cases, which are no test of the changes, it grew the metal in 19 of the 24 that did (RPBE in 4, and rev-vdW-DF2 in 2 if every adsorbate crowds every other), and wrongly in 3 of the 11 that didn't. It was off by 78 K (16%; +58 K) in 18 lowest reported temperatures of growth, against 47 K for guessing, and by 267 K (50%; +255 K) in 8 of decomposition, or 126 K (24%; +37 K) with graphite, against 86 K. Temperatures outside 50 to 650 °C count as those ends, and without graphite 9 of the 15 precursors didn't decompose below 650 °C. Most of the processes that grew the metal burn the ligands of Ru, Rh or Ir, and none confirms the model's growth from a chloride, or of a silicide or an aluminide. The model also missed our pass mark on published processes for Co, Cu, Ni, Pt, W and four nitrides, with no silicide or aluminide among them. They were listed beforehand, but the model was then changed after runs on closely related cycles, and a few weren't calculated. In rev-vdW-DF2 it grew the metal in 13 of 15 that did (7 if every adsorbate crowds every other, and 4 in RPBE), though two of those were only a Cu precursor's own decomposition. The count stayed at 13 until more of nitrogen's steps were added, which made it 14, but that came after these results had been seen, so the gain is no test. It grew the metal in just 2 of 12 more that had been set aside as poorer tests. It grew a conducting nitride in 2 of 10 that did, and only from 450 °C. Of 28 that gave an oxide, another nitride or nothing, it wrongly grew the conductor in 11 (4 with that crowding), and nothing in 14. With O₂ or O₃ as the only co-reactant, all 12 processes of Co, Cu, Ni and W really gave oxides, but it gave the metal in 7. It was off by a mean 122 K (23% of the absolute temperature; +89 K with its sign) in 11 lowest reported temperatures of growth, most of all on the nitrides, against 79 K for guessing their median. In 11 temperatures of decomposition, many only bounds and none on Cu or Ni, it was off by 264 K (51%; +264 K), or 135 K (26%; +84 K) with graphite, against 66 K. Those figures count as 650 °C the 2 that didn't grow below that, and the 7 that didn't decompose (1 with graphite)."], "members": [{"member": "Mo((CH3)3CN)2(N(CH3)2)2", "note": "No temperature can be given in RPBE. With shared crowding, 873 K. On a nitride the model has only some of the states through which a real cycle may run, and the metal has to lose its halogens and organic ligands before it joins the film. That can decide the outcome, so a lack of growth may be false. The precursor's carbon has no sink in the model's main runs, so any that stays shuts the face, and limits the growth by assumption. A lack of deposition by the precursor alone, or a window's upper end, is therefore no sign that it's stable. In the other limit, if its carbon can also become graphite with no barrier, which may be too easy, the precursor alone first goes on depositing at 425 °C in rev-vdW-DF2. Only bare C atoms and chains become graphite, so any other fragments can jam the face, and delay that by over 100 K. Near or below the simulated amounts of C* and N*, DFT's layers rebuild the face or react, so their saturation is unsure, and a real face may go on reacting.", "rev-vdW-DF2": 698.0, "r²SCAN+rVV10": 723.0, "optB88-vdW": 698.0}, {"member": "Mo(C6H6)2", "note": "No temperature can be given in RPBE. With shared crowding, 673 K. On a nitride the model has only some of the states through which a real cycle may run, and the metal has to lose its halogens and organic ligands before it joins the film. That can decide the outcome, so a lack of growth may be false. The precursor's carbon has no sink in the model's main runs, so any that stays shuts the face, and limits the growth by assumption. A lack of deposition by the precursor alone, or a window's upper end, is therefore no sign that it's stable. In the other limit, if its carbon can also become graphite with no barrier, which may be too easy, the precursor alone first goes on depositing at 350 °C in rev-vdW-DF2. Only bare C atoms and chains become graphite, so any other fragments can jam the face, and delay that by over 100 K. Near or below the simulated amounts of C*, DFT's layers rebuild the face or react, so their saturation is unsure, and a real face may go on reacting.", "rev-vdW-DF2": 623.0, "r²SCAN+rVV10": 698.0, "optB88-vdW": 623.0}, {"member": "Mo(CO)6", "note": "With shared crowding, 473 K. On a nitride the model has only some of the states through which a real cycle may run, and the metal has to lose its halogens and organic ligands before it joins the film. That can decide the outcome, so a lack of growth may be false. Any metal from the precursor by itself grows at this compound face's rates, though it would soon cover the face, so such growth may be false. The precursor's carbon has no sink in the model's main runs, so any that stays shuts the face, and limits the growth by assumption. A lack of deposition by the precursor alone, or a window's upper end, is therefore no sign that it's stable. In the other limit, if its carbon can also become graphite with no barrier, which may be too easy, the precursor alone first goes on depositing at 225 °C in rev-vdW-DF2. Only bare C atoms and chains become graphite, so any other fragments can jam the face, and delay that by over 100 K.", "rev-vdW-DF2": 498.0, "r²SCAN+rVV10": 523.0, "optB88-vdW": 448.0, "RPBE": 423.0}, {"member": "Mo(N(CH3)2)4", "note": "No temperature can be given in RPBE. With shared crowding, 448 K. On a nitride the model has only some of the states through which a real cycle may run, and the metal has to lose its halogens and organic ligands before it joins the film. That can decide the outcome, so a lack of growth may be false. The precursor's carbon has no sink in the model's main runs, so any that stays shuts the face, and limits the growth by assumption. A lack of deposition by the precursor alone, or a window's upper end, is therefore no sign that it's stable. In the other limit, if its carbon can also become graphite with no barrier, which may be too easy, the precursor alone first goes on depositing at 300 °C in rev-vdW-DF2. Only bare C atoms and chains become graphite, so any other fragments can jam the face, and delay that by over 100 K. Near or below the simulated amounts of C* and N*, DFT's layers rebuild the face or react, so their saturation is unsure, and a real face may go on reacting.", "rev-vdW-DF2": 573.0, "r²SCAN+rVV10": 548.0, "optB88-vdW": 548.0}, {"member": "MoH2Cp2", "note": "On a nitride the model has only some of the states through which a real cycle may run, and the metal has to lose its halogens and organic ligands before it joins the film. That can decide the outcome, so a lack of growth may be false. As the precursor lands, a ligand already lets go of much of its hold on the metal, so its binding includes that, and its first barriers aren't those of the whole molecule. Whether a search finds such a form is partly chance, and can make similar precursors' binding differ by over 2 eV. The precursor's carbon has no sink in the model's main runs, so any that stays shuts the face, and limits the growth by assumption. A lack of deposition by the precursor alone, or a window's upper end, is therefore no sign that it's stable. In the other limit, if its carbon can also become graphite with no barrier, which may be too easy, the precursor alone first goes on depositing at 300 °C in rev-vdW-DF2. Only bare C atoms and chains become graphite, so any other fragments can jam the face, and delay that by over 100 K. Near or below the simulated amounts of C*, DFT's layers rebuild the face or react, so their saturation is unsure, and a real face may go on reacting.", "rev-vdW-DF2": 573.0, "r²SCAN+rVV10": 573.0, "optB88-vdW": 573.0, "RPBE": 548.0}], "agreement": {"margin": 25.0, "all methods but RPBE": {"on_each_member's_sign": {"agree": 5, "disagree": 0}, "on_each_pair's_order": {"agree": 7, "disagree": 0, "too_close_to_tell": 3}}, "all methods": {"on_each_member's_sign": {"agree": 5, "disagree": 0}, "on_each_pair's_order": {"agree": 7, "disagree": 0, "too_close_to_tell": 3}}, "r²SCAN+rVV10 against rev-vdW-DF2": {"on_each_member's_sign": {"agree": 5, "disagree": 0}, "on_each_pair's_order": {"agree": 7, "disagree": 0, "too_close_to_tell": 3}, "mean_difference": 20.0, "mean_absolute_difference_as_percent_of_the_mean_size": 5.1, "mean_absolute_difference_in_changes_between_members_as_percent_of_their_mean_size": 50.0}, "optB88-vdW against rev-vdW-DF2": {"on_each_member's_sign": {"agree": 5, "disagree": 0}, "on_each_pair's_order": {"agree": 9, "disagree": 0, "too_close_to_tell": 1}, "mean_difference": -15.0, "mean_absolute_difference_as_percent_of_the_mean_size": 2.5, "mean_absolute_difference_in_changes_between_members_as_percent_of_their_mean_size": 27.8}, "RPBE against rev-vdW-DF2": {"on_each_member's_sign": {"agree": 2, "disagree": 0}, "on_each_pair's_order": {"agree": 1, "disagree": 0}, "mean_difference": -50.0, "mean_absolute_difference_as_percent_of_the_mean_size": 9.3, "mean_absolute_difference_in_changes_between_members_as_percent_of_their_mean_size": 66.7}}}, {"quantity": "the width of the film's window of self-limited growth up to 400 °C, in K (25 for each temperature in it)", "methods_and_checks": ["Our own mean-field simulations of thermal ALD on one face of the film, every 25 °C from 50 to 650 °C, with rate constants from plane-wave DFT: rev-vdW-DF2's structures and vibrations, and each functional's single points. Doses are 10 Pa of the precursor for 2 s and 100 Pa of each co-reactant for 10 s. optB88-vdW is close kin to rev-vdW-DF2, and RPBE has no dispersion, which can give a molecule a false barrier to landing. The model has only the film's own surface and buries free carbon only where a quantity says so, so it can miss the decomposition that ends a real window. It assumes that by-products never return, so that an uphill cycle can run, that a dose of Si or B limits itself, and that just one layer of a compound film can react in a cycle, and mixes freely. It also assumes that H and a co-reactant's own species don't crowd the precursor's, though in DFT's layers they do. Many windows rest on that, so a note gives rev-vdW-DF2's value with shared crowding where it differs. Each cycle has its own list of steps, whose choice can change a carbon-bearing precursor's growth hundreds of times, and decide whether there is any. A full layer can jam, since a step's products need their whole size in it, which can give a false lack of growth. Growth can be very sensitive to those sizes: making one residue 7% smaller cut one cycle's a hundredfold, and giving fragments that differ only in H their own sizes, in place of one, moved some onsets by over 200 K, in several functionals alike. Growth counts as the film's where it's near its composition, the precursor doesn't go on depositing with its residues, and no one foreign solid stays favoured, with over one atom a nm² of its foreign elements on the face, through all the doses (in unlimited growth, the precursor's) of the last cycle, or of most of the last ones where they swing. One usually is after some dose, so a real film may be impure. Growth doesn't count as self-limited where a longer dose of the precursor, or of a co-reactant with Al or Zn, was found to raise the deposit steeply, to several layers. All four functionals put every checked deposition from a halide, a carbonyl or RuO4 too far uphill, by about half of its enthalpy's mean size, so a lack of growth, or etching, may be false even where they agree. This model missed our pass mark against published processes (70% of each outcome right, and temperatures within 50 K, better than guessing their median and 75% in order). So did an earlier version, whose cases guided its changes. It ran at its own doses, on flat faces, and is fitted to no case, but wasn't built blind to any. Growth counted, self-limited or not, at any temperature that the paper tried, unless one foreign solid stayed favoured. The figures are rev-vdW-DF2's. Its new cases are too few for a pass. Of 6 processes that grew the metal, it grew it in 3, but all of those are just old cases with one more dose. In 6 that grew an oxide or a nitride, it grew no metal, but nothing else either. For 7 precursors, its temperatures of decomposition were a mean 219 K from the published ones (42% of the absolute temperature; +162 K with its sign), or 120 K (23%; +40 K) if their carbon can become graphite, against 85 K for guessing their median. Many of the published ones are only upper bounds, and one is disputed. On the old cases, which are no test of the changes, it grew the metal in 19 of the 24 that did (RPBE in 4, and rev-vdW-DF2 in 2 if every adsorbate crowds every other), and wrongly in 3 of the 11 that didn't. It was off by 78 K (16%; +58 K) in 18 lowest reported temperatures of growth, against 47 K for guessing, and by 267 K (50%; +255 K) in 8 of decomposition, or 126 K (24%; +37 K) with graphite, against 86 K. Temperatures outside 50 to 650 °C count as those ends, and without graphite 9 of the 15 precursors didn't decompose below 650 °C. Most of the processes that grew the metal burn the ligands of Ru, Rh or Ir, and none confirms the model's growth from a chloride, or of a silicide or an aluminide. The model also missed our pass mark on published processes for Co, Cu, Ni, Pt, W and four nitrides, with no silicide or aluminide among them. They were listed beforehand, but the model was then changed after runs on closely related cycles, and a few weren't calculated. In rev-vdW-DF2 it grew the metal in 13 of 15 that did (7 if every adsorbate crowds every other, and 4 in RPBE), though two of those were only a Cu precursor's own decomposition. The count stayed at 13 until more of nitrogen's steps were added, which made it 14, but that came after these results had been seen, so the gain is no test. It grew the metal in just 2 of 12 more that had been set aside as poorer tests. It grew a conducting nitride in 2 of 10 that did, and only from 450 °C. Of 28 that gave an oxide, another nitride or nothing, it wrongly grew the conductor in 11 (4 with that crowding), and nothing in 14. With O₂ or O₃ as the only co-reactant, all 12 processes of Co, Cu, Ni and W really gave oxides, but it gave the metal in 7. It was off by a mean 122 K (23% of the absolute temperature; +89 K with its sign) in 11 lowest reported temperatures of growth, most of all on the nitrides, against 79 K for guessing their median. In 11 temperatures of decomposition, many only bounds and none on Cu or Ni, it was off by 264 K (51%; +264 K), or 135 K (26%; +84 K) with graphite, against 66 K. Those figures count as 650 °C the 2 that didn't grow below that, and the 7 that didn't decompose (1 with graphite)."], "members": [{"member": "Mo((CH3)3CN)2(N(CH3)2)2", "note": "On a nitride the model has only some of the states through which a real cycle may run, and the metal has to lose its halogens and organic ligands before it joins the film. That can decide the outcome, so a lack of growth may be false. In rev-vdW-DF2 a deposit of another composition grows at 400 to 650 °C, which doesn't count as the film. At 400 °C the solids gain 1.0 N for each Mo. The precursor's carbon has no sink in the model's main runs, so any that stays shuts the face, and limits the growth by assumption. A lack of deposition by the precursor alone, or a window's upper end, is therefore no sign that it's stable. In the other limit, if its carbon can also become graphite with no barrier, which may be too easy, the precursor alone first goes on depositing at 425 °C in rev-vdW-DF2. Only bare C atoms and chains become graphite, so any other fragments can jam the face, and delay that by over 100 K. Near or below the simulated amounts of C* and N*, DFT's layers rebuild the face or react, so their saturation is unsure, and a real face may go on reacting.", "rev-vdW-DF2": 0.0, "r²SCAN+rVV10": 0.0, "optB88-vdW": 0.0, "RPBE": 0.0}, {"member": "Mo(C6H6)2", "note": "On a nitride the model has only some of the states through which a real cycle may run, and the metal has to lose its halogens and organic ligands before it joins the film. That can decide the outcome, so a lack of growth may be false. In rev-vdW-DF2 a deposit of another composition grows at 625 to 650 °C, which doesn't count as the film. At 625 °C the solids gain 0.94 N for each Mo. The precursor's carbon has no sink in the model's main runs, so any that stays shuts the face, and limits the growth by assumption. A lack of deposition by the precursor alone, or a window's upper end, is therefore no sign that it's stable. In the other limit, if its carbon can also become graphite with no barrier, which may be too easy, the precursor alone first goes on depositing at 350 °C in rev-vdW-DF2. Only bare C atoms and chains become graphite, so any other fragments can jam the face, and delay that by over 100 K. Near or below the simulated amounts of C* and N*, DFT's layers rebuild the face or react, so their saturation is unsure, and a real face may go on reacting.", "rev-vdW-DF2": 0.0, "r²SCAN+rVV10": 0.0, "optB88-vdW": 0.0, "RPBE": 0.0}, {"member": "Mo(CO)6", "note": "On a nitride the model has only some of the states through which a real cycle may run, and the metal has to lose its halogens and organic ligands before it joins the film. That can decide the outcome, so a lack of growth may be false. In rev-vdW-DF2 a deposit of another composition grows at 225 to 650 °C, which doesn't count as the film. At 225 °C the solids gain 1.0 N for each Mo. Any metal from the precursor by itself grows at this compound face's rates, though it would soon cover the face, so such growth may be false. The precursor's carbon has no sink in the model's main runs, so any that stays shuts the face, and limits the growth by assumption. A lack of deposition by the precursor alone, or a window's upper end, is therefore no sign that it's stable. In the other limit, if its carbon can also become graphite with no barrier, which may be too easy, the precursor alone first goes on depositing at 225 °C in rev-vdW-DF2. Only bare C atoms and chains become graphite, so any other fragments can jam the face, and delay that by over 100 K. At 225 °C in r²SCAN+rVV10, where no growth is given, Mo starts to deposit within 200 more cycles, though perhaps not as the pure film. A functional was run so long at one temperature at most, so growth may start late at others too. In rev-vdW-DF2 at 250 to 400 °C a dose converts or removes nearly all of the main solid in the one layer within reach, so with a deeper reach it might go on. Near or below the simulated amounts of N*, DFT's layers rebuild the face or react, so their saturation is unsure, and a real face may go on reacting.", "rev-vdW-DF2": 0.0, "r²SCAN+rVV10": 0.0, "optB88-vdW": 0.0, "RPBE": 0.0}, {"member": "Mo(N(CH3)2)4", "note": "On a nitride the model has only some of the states through which a real cycle may run, and the metal has to lose its halogens and organic ligands before it joins the film. That can decide the outcome, so a lack of growth may be false. In rev-vdW-DF2 a deposit of another composition grows at 425 to 650 °C, which doesn't count as the film. At 425 °C the solids gain 1.0 N for each Mo. The precursor's carbon has no sink in the model's main runs, so any that stays shuts the face, and limits the growth by assumption. A lack of deposition by the precursor alone, or a window's upper end, is therefore no sign that it's stable. In the other limit, if its carbon can also become graphite with no barrier, which may be too easy, the precursor alone first goes on depositing at 300 °C in rev-vdW-DF2. Only bare C atoms and chains become graphite, so any other fragments can jam the face, and delay that by over 100 K. Near or below the simulated amounts of C* and N*, DFT's layers rebuild the face or react, so their saturation is unsure, and a real face may go on reacting.", "rev-vdW-DF2": 0.0, "r²SCAN+rVV10": 0.0, "optB88-vdW": 0.0, "RPBE": 0.0}, {"member": "Mo(PF3)6", "note": "On a nitride the model has only some of the states through which a real cycle may run, and the metal has to lose its halogens and organic ligands before it joins the film. That can decide the outcome, so a lack of growth may be false. Near or below the simulated amounts of N*, DFT's layers rebuild the face or react, so their saturation is unsure, and a real face may go on reacting.", "rev-vdW-DF2": 0.0, "r²SCAN+rVV10": 0.0, "optB88-vdW": 0.0, "RPBE": 0.0}, {"member": "MoBr4", "note": "On a nitride the model has only some of the states through which a real cycle may run, and the metal has to lose its halogens and organic ligands before it joins the film. That can decide the outcome, so a lack of growth may be false. In rev-vdW-DF2 a deposit of another composition grows at 375 to 650 °C, which doesn't count as the film. At 375 °C the solids gain 1.0 N for each Mo. Any metal from the precursor by itself grows at this compound face's rates, though it would soon cover the face, so such growth may be false. MoBr3 leaves as fast as its vapour pressure in the model allows at 400 °C in r²SCAN+rVV10. That rate is an upper bound, and the pressure can be several powers of ten off, so any etching, onset or end of growth there is unsure. Growth counts as self-limited at 600 to 625 °C in r²SCAN+rVV10, though it's unlimited at a lower temperature. Only thresholds tell the two apart, so it may still rise in step with the dose. Near or below the simulated amounts of N*, DFT's layers rebuild the face or react, so their saturation is unsure, and a real face may go on reacting.", "rev-vdW-DF2": 0.0, "r²SCAN+rVV10": 0.0, "optB88-vdW": 0.0, "RPBE": 0.0}, {"member": "MoCl4", "note": "On a nitride the model has only some of the states through which a real cycle may run, and the metal has to lose its halogens and organic ligands before it joins the film. That can decide the outcome, so a lack of growth may be false. Near or below the simulated amounts of N*, DFT's layers rebuild the face or react, so their saturation is unsure, and a real face may go on reacting.", "rev-vdW-DF2": 0.0, "r²SCAN+rVV10": 0.0, "optB88-vdW": 0.0, "RPBE": 0.0}, {"member": "MoCl5", "note": "On a nitride the model has only some of the states through which a real cycle may run, and the metal has to lose its halogens and organic ligands before it joins the film. That can decide the outcome, so a lack of growth may be false. Near or below the simulated amounts of N*, DFT's layers rebuild the face or react, so their saturation is unsure, and a real face may go on reacting.", "rev-vdW-DF2": 0.0, "r²SCAN+rVV10": 0.0, "optB88-vdW": 0.0, "RPBE": 0.0}, {"member": "MoF5", "note": "On a nitride the model has only some of the states through which a real cycle may run, and the metal has to lose its halogens and organic ligands before it joins the film. That can decide the outcome, so a lack of growth may be false. In rev-vdW-DF2 a deposit of another composition grows at 500 to 650 °C, which doesn't count as the film. At 500 °C the solids gain 1.0 N for each Mo. Any metal from the precursor by itself grows at this compound face's rates, though it would soon cover the face, so such growth may be false. MoF4 leaves as fast as its vapour pressure in the model allows at 225 to 300 °C in r²SCAN+rVV10; 200 to 250 °C in optB88-vdW. That rate is an upper bound, and the pressure can be several powers of ten off, so any etching, onset or end of growth there is unsure. Near or below the simulated amounts of N*, DFT's layers rebuild the face or react, so their saturation is unsure, and a real face may go on reacting.", "rev-vdW-DF2": 0.0, "r²SCAN+rVV10": 0.0, "optB88-vdW": 0.0, "RPBE": 0.0}, {"member": "MoF6", "note": "On a nitride the model has only some of the states through which a real cycle may run, and the metal has to lose its halogens and organic ligands before it joins the film. That can decide the outcome, so a lack of growth may be false. In rev-vdW-DF2 a deposit of another composition grows at 625 to 650 °C, which doesn't count as the film. At 625 °C the solids gain 0.94 N for each Mo. Near or below the simulated amounts of N*, DFT's layers rebuild the face or react, so their saturation is unsure, and a real face may go on reacting.", "rev-vdW-DF2": 0.0, "r²SCAN+rVV10": 0.0, "optB88-vdW": 0.0, "RPBE": 0.0}, {"member": "MoH2Cp2", "note": "On a nitride the model has only some of the states through which a real cycle may run, and the metal has to lose its halogens and organic ligands before it joins the film. That can decide the outcome, so a lack of growth may be false. In rev-vdW-DF2 a deposit of another composition grows at 625 to 650 °C, which doesn't count as the film. At 625 °C the solids gain 0.93 N for each Mo. As the precursor lands, a ligand already lets go of much of its hold on the metal, so its binding includes that, and its first barriers aren't those of the whole molecule. Whether a search finds such a form is partly chance, and can make similar precursors' binding differ by over 2 eV. The precursor's carbon has no sink in the model's main runs, so any that stays shuts the face, and limits the growth by assumption. A lack of deposition by the precursor alone, or a window's upper end, is therefore no sign that it's stable. In the other limit, if its carbon can also become graphite with no barrier, which may be too easy, the precursor alone first goes on depositing at 300 °C in rev-vdW-DF2. Only bare C atoms and chains become graphite, so any other fragments can jam the face, and delay that by over 100 K. Near or below the simulated amounts of C* and N*, DFT's layers rebuild the face or react, so their saturation is unsure, and a real face may go on reacting.", "rev-vdW-DF2": 0.0, "r²SCAN+rVV10": 0.0, "optB88-vdW": 0.0, "RPBE": 0.0}, {"member": "MoI4", "note": "On a nitride the model has only some of the states through which a real cycle may run, and the metal has to lose its halogens and organic ligands before it joins the film. That can decide the outcome, so a lack of growth may be false. In rev-vdW-DF2 a deposit of another composition grows at 250 to 650 °C, which doesn't count as the film. At 250 °C the solids gain 1.0 N for each Mo. Any metal from the precursor by itself grows at this compound face's rates, though it would soon cover the face, so such growth may be false. MoI3 leaves as fast as its vapour pressure in the model allows at 400 to 450 °C in rev-vdW-DF2; 425 to 550 °C in r²SCAN+rVV10; 425 to 475 °C in optB88-vdW. That rate is an upper bound, and the pressure can be several powers of ten off, so any etching, onset or end of growth there is unsure. In rev-vdW-DF2 MoI4's dose is over 10,000 times its vapour pressure at 50 to 75 °C, so it would probably just condense there. The model doesn't let it, so any growth there may be false. In rev-vdW-DF2 at 350 to 400 °C a dose converts or removes nearly all of the main solid in the one layer within reach, so with a deeper reach it might go on. Near or below the simulated amounts of N*, DFT's layers rebuild the face or react, so their saturation is unsure, and a real face may go on reacting.", "rev-vdW-DF2": 0.0, "r²SCAN+rVV10": 0.0, "optB88-vdW": 0.0, "RPBE": 0.0}, {"member": "MoO2Br2", "note": "On a nitride the model has only some of the states through which a real cycle may run, and the metal has to lose its halogens and organic ligands before it joins the film. That can decide the outcome, so a lack of growth may be false. In rev-vdW-DF2 a deposit of another composition grows at 450 to 600 °C, which doesn't count as the film. At 450 °C the solids gain 1.0 N for each Mo. MoO2Br or MoOBr2 leaves as fast as its vapour pressure in the model allows at 475 °C in rev-vdW-DF2; 375 and 500 to 550 °C in r²SCAN+rVV10; 500 to 525 °C in optB88-vdW. That rate is an upper bound, and the pressure can be several powers of ten off, so any etching, onset or end of growth there is unsure. Near or below the simulated amounts of N*, DFT's layers rebuild the face or react, so their saturation is unsure, and a real face may go on reacting.", "rev-vdW-DF2": 0.0, "r²SCAN+rVV10": 0.0, "optB88-vdW": 0.0, "RPBE": 0.0}, {"member": "MoO2Cl2", "note": "On a nitride the model has only some of the states through which a real cycle may run, and the metal has to lose its halogens and organic ligands before it joins the film. That can decide the outcome, so a lack of growth may be false. In rev-vdW-DF2 a deposit of another composition grows at 350 to 625 °C, which doesn't count as the film. At 350 °C the solids gain 1.0 N for each Mo. MoO2Cl or MoOCl2 leaves as fast as its vapour pressure in the model allows at 450 °C in rev-vdW-DF2; 350 and 500 to 525 °C in r²SCAN+rVV10; 350 and 475 to 525 °C in optB88-vdW. That rate is an upper bound, and the pressure can be several powers of ten off, so any etching, onset or end of growth there is unsure. Near or below the simulated amounts of N*, DFT's layers rebuild the face or react, so their saturation is unsure, and a real face may go on reacting.", "rev-vdW-DF2": 0.0, "r²SCAN+rVV10": 0.0, "optB88-vdW": 0.0, "RPBE": 0.0}, {"member": "MoOCl4", "note": "On a nitride the model has only some of the states through which a real cycle may run, and the metal has to lose its halogens and organic ligands before it joins the film. That can decide the outcome, so a lack of growth may be false. Up to 400 °C the film is etched as MoOCl3 in only some functionals (400 °C in r²SCAN+rVV10), so that may be their error. Near or below the simulated amounts of N*, DFT's layers rebuild the face or react, so their saturation is unsure, and a real face may go on reacting.", "rev-vdW-DF2": 0.0, "r²SCAN+rVV10": 0.0, "optB88-vdW": 0.0, "RPBE": 0.0}], "agreement": {"margin": 25.0, "all methods but RPBE": {"on_each_member's_sign": {"agree": 0, "disagree": 0, "too_close_to_tell": 15}, "on_each_pair's_order": {"agree": 0, "disagree": 0, "too_close_to_tell": 105}}, "all methods": {"on_each_member's_sign": {"agree": 0, "disagree": 0, "too_close_to_tell": 15}, "on_each_pair's_order": {"agree": 0, "disagree": 0, "too_close_to_tell": 105}}, "r²SCAN+rVV10 against rev-vdW-DF2": {"on_each_member's_sign": {"agree": 0, "disagree": 0, "too_close_to_tell": 15}, "on_each_pair's_order": {"agree": 0, "disagree": 0, "too_close_to_tell": 105}, "mean_difference": 0.0, "mean_absolute_difference_as_percent_of_the_mean_size": null, "mean_absolute_difference_in_changes_between_members_as_percent_of_their_mean_size": null}, "optB88-vdW against rev-vdW-DF2": {"on_each_member's_sign": {"agree": 0, "disagree": 0, "too_close_to_tell": 15}, "on_each_pair's_order": {"agree": 0, "disagree": 0, "too_close_to_tell": 105}, "mean_difference": 0.0, "mean_absolute_difference_as_percent_of_the_mean_size": null, "mean_absolute_difference_in_changes_between_members_as_percent_of_their_mean_size": null}, "RPBE against rev-vdW-DF2": {"on_each_member's_sign": {"agree": 0, "disagree": 0, "too_close_to_tell": 15}, "on_each_pair's_order": {"agree": 0, "disagree": 0, "too_close_to_tell": 105}, "mean_difference": 0.0, "mean_absolute_difference_as_percent_of_the_mean_size": null, "mean_absolute_difference_in_changes_between_members_as_percent_of_their_mean_size": null}}}]}